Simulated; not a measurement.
{"formula": "Cu6GeTaS8", "space_group": "P6_3mc", "property": "plasma frequency and Fermi velocity", "method": {"name": "r²SCAN", "program": "The DFT code and BoltzTraP2 26.3.1", "known_error": "In our tests on 28 metals, its plasma frequencies missed the measured ones by 13% in the median and were mostly too high, most of all in the magnets Fe and FeSn, at 1.7 and 2.6 times the measured."}, "notes": ["BoltzTraP2 interpolated the bands from 488 irreducible k-points. The sums over the Fermi surface are at 300 K, without spin–orbit coupling. The plasma frequency is Drude's, unscreened. All electrons are taken to have one mean free path λ, which isn't calculated. Correlations that make electrons heavier are left out."], "values": {"plasma_frequency_eV": 1.53, "rms_fermi_velocity_1e5_m_per_s": 1.99, "resistivity_times_mean_free_path_1e-16_ohm_m2": 42.7, "lowest_plasma_frequency_eV": 1.27, "highest_plasma_frequency_eV": 1.65, "resistivity_times_mean_free_path_along_best_axis_1e-16_ohm_m2": 36.8, "resistivity_times_mean_free_path_along_worst_axis_1e-16_ohm_m2": 62.6}, "structure": {"cell": {"a": 7.51, "c": 12.418}, "sites": [["Cu", "6c", 0.1595, 0.8405, 0], ["Cu", "6c", 0.495, 0.505, 0.2455], ["Ge", "2a", 0, 0, 0.2465], ["Ta", "2b", "1/3", "2/3", 0.8741], ["S", "2a", 0, 0, 0.4282], ["S", "2b", "1/3", "2/3", 0.6885], ["S", "6c", 0.1645, 0.8355, 0.1827], ["S", "6c", 0.5004, 0.4996, 0.9353]], "relaxed_in": "r²SCAN", "starting_structure": "a guess, made by putting other elements into another crystal's structure, and relaxing or resizing it with learned potentials"}, "ground_state": {"method": "r²SCAN", "program": "dft", "energy_above_hull_meV_per_atom": 21, "magnetic_order": "none"}, "notes_on_the_results": {"notes": ["The plasma frequency is 1.65 eV in the ab plane and 1.27 along c, with a root mean square of 1.53. On their own k-mesh, these sums have 0.43 states per eV and atom at the Fermi level.", "The resistivity times λ is 36.8 × 10⁻¹⁶ Ω m² in the ab plane and 62.6 along c, with a harmonic mean of 42.7.", "The remaining notes are on the crystal's structure and ground state.", "The ground state's Fermi level lies about 0.3 eV below a gap of about 1.0 eV, with 2 holes between them for every 32 atoms."]}, "run_times": {"this_property": ["r²SCAN single point with band energies, 10 runs (32 atoms, 108 k-points): from 26 s (bands at 48 k-points) to 10 min (bands at 320 k-points) on 16 vCPUs, summing to 37 min.", "BoltzTraP2, band interpolation and Boltzmann transport, 5 runs (32 atoms, 11 bands): from 4 s (21 irreducible k-points) to 11 s (488 irreducible k-points) on 4 vCPUs (AMD EPYC), summing to 31 s.", "Together these used 10 vCPU-hours."]}}